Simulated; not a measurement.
{"formula": "TaO2", "space_group": "Pbca", "property": "dielectric response", "method": {"name": "r²SCAN perturbation theory, at 0 K", "program": "dft", "known_error": "In our tests against measurements, in r²SCAN, electronic permittivities were typically 5% off (81 crystals)."}, "notes": ["HSE06, or a U, can also open a gap in a crystal that is really a metal, and an insulator's response then doesn't apply to it.", "The remaining notes are on the crystal's structure and ground state.", "The ground state's two gaps alone don't show whether spin–orbit coupling has inverted the bands."], "caution": "The crystal's structure or ground state is in some doubt; see the notes after the results.", "structure": {"cell": {"a": 5.293, "b": 9.224, "c": 5.696}, "sites": [["Ta", "8c", 0.0934, 0.1207, 0.111], ["O", "8c", 0.0707, 0.7417, 0.1083], ["O", "8c", 0.2543, 0.5027, 0.3606]], "relaxed_in": "r²SCAN", "starting_structure": "a guess, made by putting other elements into another crystal's structure, and relaxing or resizing it with learned potentials"}, "values": {"static_permittivity": null, "electronic_permittivity": null, "ionic_permittivity": null, "refractive_index": null, "principal_refractive_indices": null, "birefringence": null, "reflectance_below_the_gap": null, "electronic_polarisability_Å3_per_formula_unit": null, "static_permittivity_tensor": null, "electronic_permittivity_tensor": null, "born_charges_e": null, "infrared_active_frequencies_cm-1": null, "permittivity_that_each_adds": null, "other_optical_frequencies_cm-1": null, "highest_polar_longitudinal_frequency_cm-1": null}, "ground_state": {"method": "r²SCAN", "program": "dft", "energy_above_hull_meV_per_atom": 50, "magnetic_order": "none"}, "notes_on_the_results": {"notes": ["No permittivity is given. In r²SCAN the crystal has no gap, so it screens a steady field completely.", "The crystal has no gap in r²SCAN, and a separate run found one of 0.48 eV in HSE06. Band gap in HSE06, with spin–orbit coupling: 0.42 eV, against 0.48 eV without it.", "The remaining notes are on the crystal's structure and ground state.", "Another structure of this formula, in space group I4_1/a, lies 11 meV per atom below the crystal.", "The ground state's bands, in r²SCAN, touch or overlap only slightly, and that functional can close a real gap."]}}